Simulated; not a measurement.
{"material": "I4/mmm WSi₂(001) on Fd-3m MgAl₂O₄(110)", "family": "metals on semiconductors and insulators", "design": {"substrate": "MgAl2O4", "film": "WSi2", "fit": 1}, "method": "One abrupt interface between two stoichiometric slabs in vacuum, at 0 K, with the film strained to the substrate. Indices are on the axes of each space group's standard setting. Each crystal was relaxed beforehand in r²SCAN+rVV10 in VASP. The learned potential PET-MAD ranked its faces and endings, and with D3 chose the arrangement, and but for magnetic metals and some other magnets set the film's thinning and inner displacements and each slab's far face, which DFT holds as they are. r²SCAN+rVV10 in our DFT code (PAW, 480 eV, dipole correction) relaxed up to 6 Å on each side of the interface, and the same atoms of each slab alone, for up to three pairs of endings. The values are those of the pair with the highest work of separation less the cost of its two cuts, which is the potential's less what the bare slabs gain in DFT. Band edges are those of the unstrained bulk crystals in HSE06, plus any spin–orbit shift from r²SCAN in VASP, lined up by the atoms' potentials in each slab's middle, and followed to the interface along any field there.", "check_against_measurements": {"summary": "The barriers were compared with published measurements on 249 pairs, whatever face was measured and with a pair's two barriers related by its measured gap, and were 0.45 eV off for electrons and 0.53 for holes (root mean square), with the largest misses on wide gaps. Their differences between two substrates under one metal beat predicting none, though for electrons only narrowly without the gaps of over 5 eV, but those between two metals on one substrate didn't: they were 0.44 eV off against 0.38, though 70% of those measured at 0.2 eV or more had the right sign. The works were compared with those of 62 pairs, mostly from liquid drops on ceramics or glass and then raised by 28% (the median by which the solid metals' calculated surface energies exceed their liquids' measured surface tensions), and were 0.76 J/m² too high on average, most of all on nitrides, SiC and diamond, and their differences were worse than predicting none (1.04 against 0.54 J/m²). The dipole is unchecked. Where two metals' barriers were calculated to differ by 0.65 eV or more, the measured difference was typically a third of that, so a ranking of metals is the calculation's, and may not hold in real contacts. The 25 electron barriers that were calculated at 0.6 eV or less, with 1.5 eV or more for holes, were 0.5 eV too low on average. About a fifth of the library was added after this comparison: most of its magnets, ordered alloys and semimetals, every crystal of over 24 atoms, and those with Pr, Nd or a noble gas. Eleven electron barriers with those metals, seven of them Cr's, were then 0.77 eV off, or 0.43 without Cr on BN, which was 2.2 eV too low. Three more were stopped unfinished.", "properties": {"electron barrier": {"bar": "missed, with an error in a change of substrate of 0.63 eV, against a bar of 0.40 and 1.31 for predicting no change", "least_change_taken_as_resolved": "0.65 eV"}, "hole barrier": {"bar": "missed, with an error in a change of substrate of 0.80 eV, against a bar of 0.40 and 1.71 for predicting no change", "least_change_taken_as_resolved": "0.8 eV"}}, "failed": {"a barrier's change between two metals on one substrate": "an error of 0.44 eV, against a bar of 0.40 and 0.38 for predicting no change", "work of separation": "an error in a change of 1.04 J/m², against a bar of 0.45 and 0.54 for predicting no change"}}, "known_limit": "Against measurements of liquid metals on crystals with a gap, this method's works of separation did worse than predicting no change. They are those of ideal, clean faces, and can be many times the measured ones, above all on diamond, SiC and nitrides. Our DFT code often warns that a k-mesh, which is shifted off Γ, lacks the crystal's symmetry. For 107 bulk crystals with that warning, the HSE06 gaps were within 0.1 eV of VASP's. Its effect on the slabs is untested.", "warnings": ["Nothing tests how far the two crystals would react in time, or whether this interface could be grown. Other faces, endings or oxygen contents can give very different values."], "caution": "Some of these results are doubtful; see the notes after them.", "substrate": {"formula": "MgAl2O4", "space_group": "Fd-3m", "lattice_lengths_A": [8.062, 8.062, 8.062], "face": "(110)", "cells_in_the_ending": 1, "outer_planes_before_relaxing": "AlO, O at 0.3 Å, Mg₂Al₂O₄ at 1.6 Å, Al₂O₂ at 2.9 Å (the cut goes through a plane of Al₂O₂, and leaves it partly filled, with AlO)", "on_the_relaxed_bare_face": "each element's outermost atom lies at a depth of 0.0 Å for O, 0.3 Å for Al and 1.1 Å for Mg", "hse06_gap_eV": 7.27, "r2scan_rvv10_gap_without_spin_orbit_coupling_eV": 6.22, "spin_orbit_coupling_included": false, "bare_ionisation_energy_eV": 8.23, "bare_electron_affinity_eV": 0.96}, "film": {"formula": "WSi2", "space_group": "I4/mmm", "lattice_lengths_A": [3.204, 3.204, 7.795], "face": "(001)", "cells_in_the_ending": 1, "outer_planes_before_relaxing": "Si, W at 1.3 Å, Si at 2.6 Å", "on_the_relaxed_bare_face": "each element's outermost atom lies at a depth of 0.0 Å for Si and 1.3 Å for W", "note": "The lattice lengths are the unstrained crystal's, and the bare levels the strained film's.", "bare_work_function_eV": 4.63}, "fit": "9 cells of WSi₂(001) on 2 of MgAl₂O₄(110), with [1-30] along [1-1-2], in 91.9 Å² and 277 atoms; the film is strained by +2.7% and −3.1% in the plane and +0.2% along its normal", "values": {"electron_barrier_eV": 3.36, "hole_barrier_eV": 3.91, "work_of_separation_J_per_m2": 1.84, "shortest_distance_across_A": 1.68, "interface_dipole_eV": 0.31}, "standard_errors": {}, "definitions": {"electron_barrier_eV": "The substrate's conduction edge less the Fermi level.", "hole_barrier_eV": "The Fermi level less the substrate's valence edge.", "work_of_separation_J_per_m2": "The energy to part the interface into two relaxed slabs, with the film still strained.", "shortest_distance_across_A": "The shortest distance between an atom of the substrate and one of the film.", "interface_dipole_eV": "How far joining raises the film's levels against the substrate's, from where a common vacuum level puts them."}, "search": ["the learned potential PET-MAD, with D3's dispersion, relaxed 32 placings, and has a work of separation of 1.68 J/m² for this one", "MgAl₂O₄ ends, before relaxing and in one cell of its face, in AlO, O at 0.3 Å, Mg₂Al₂O₄ at 1.6 Å, Al₂O₂ at 2.9 Å (the cut goes through a plane of Al₂O₂, and leaves it partly filled, with AlO)", "WSi₂ ends, before relaxing and in one cell of its face, in Si, W at 1.3 Å, Si at 2.6 Å"], "other_endings": [], "bonding": "shortest distance across 1.68 Å (Si–O, the film's atom first); contacts within 1.17 times their covalent radii and 0.7 Å of both atoms' shortest: Si–O 4.4 per nm² at 1.68–1.74 Å, Si–Al 2.2 per nm² at 2.59–2.66 Å, Si–Mg 1.1 per nm² at 2.72 Å, W–Al 2.2 per nm² at 2.98–3.05 Å", "structure": {"cell_A": [[5.7, 8.062, 0.0], [-5.7, 8.062, 0.0], [0.0, 0.0, 44.8]], "symbols": "O Al O Mg Mg Al Al O O O O O O Al Al O O Mg Mg Al Al O O O O O O Al Al O O Mg Mg Al Al O O O O O O Al Al O O Mg Mg Al Al O O O O O O Al Al O O Mg Mg Al Al O O O O O O Al Al O O Mg Mg Al Al O O O O O O Al Al O O Mg Mg Al Al O O O O O Al O O Al O Mg Mg Al Al O O O O O O Al Al O O Mg Mg Al Al O O O O O O Al Al O O Mg Mg Al Al O O O O O O Al Al O O Mg Mg Al Al O O O O O O Al Al O O Mg Mg Al Al O O O O O O Al Al O O Mg Mg Al Al O O O O O O Al Al O O Mg Mg Al Al O O O O O Al O Si W Si Si W Si Si W Si Si W Si Si W Si Si W Si Si W Si Si W Si Si W Si Si W Si Si W Si Si W Si Si W Si Si W Si Si W Si Si W Si Si W Si Si W Si Si W Si Si W Si Si W Si Si W Si Si W Si Si W Si Si W Si Si W Si Si W Si", "substrate_atoms": 196, "positions_from_the_learned_potential_A": [[-2.0, 12.61, 6.54], [-2.69, 11.06, 6.87], [-2.77, 9.26, 6.75], [2.95, 5.98, 7.74], [-0.22, 4.13, 7.79], [-4.13, 8.95, 8.02], [-1.53, 8.94, 8.16], [-1.49, 10.8, 8.21], [4.38, 7.2, 8.06], [1.48, 2.97, 7.8], [1.4, 7.17, 7.95], [-2.92, 9.21, 9.36], [0.07, 0.91, 9.08], [0.06, 15.05, 9.23], [-2.83, 11.1, 9.51], [2.86, 4.9, 9.49], [0.0, 5.12, 9.46], [0.01, 1.99, 10.75], [-2.85, 7.97, 10.85], [-1.41, 13.12, 10.78], [1.42, 5.05, 10.77], [1.26, 6.92, 10.77], [1.56, 3.14, 10.8], [4.46, 6.94, 10.79], [-1.56, 11.19, 10.86], [-0.0, 13.21, 12.06], [2.85, 4.93, 12.06], [-2.85, 11.08, 12.21], [-0.0, 15.12, 12.21], [-0.0, 0.9, 12.36], [-2.85, 9.18, 12.36], [2.85, 6.05, 13.64], [-0.0, 12.09, 13.64], [-4.28, 9.07, 13.64], [-1.43, 9.07, 13.64], [-1.58, 10.98, 13.64], [4.43, 7.16, 13.64], [1.58, 2.91, 13.64], [1.27, 7.16, 13.64], [-2.85, 9.18, 14.91], [-0.0, 8.96, 14.91], [-0.0, 7.05, 15.06], [-2.85, 11.08, 15.06], [2.85, 4.93, 15.21], [-0.0, 13.21, 15.21], [-0.0, 10.08, 16.49], [-2.85, 8.06, 16.49], [-1.43, 13.1, 16.49], [1.43, 5.04, 16.49], [1.27, 6.95, 16.49], [1.58, 3.13, 16.49], [4.43, 6.95, 16.49], [-1.58, 11.19, 16.49], [-0.0, 5.15, 17.76], [2.85, 4.93, 17.76], [-2.85, 11.08, 17.91], [-0.0, 7.05, 17.91], [-0.0, 8.96, 18.06], [-2.85, 9.18, 18.06], [2.85, 6.05, 19.34], [0.0, 4.03, 19.34], [-4.28, 9.07, 19.34], [-1.43, 9.07, 19.34], [-1.58, 10.98, 19.34], [4.43, 7.16, 19.34], [1.58, 2.91, 19.34], [1.27, 7.16, 19.34], [-2.85, 9.18, 20.61], [-0.0, 0.9, 20.61], [-0.0, 7.05, 20.76], [-2.85, 11.08, 20.76], [2.85, 4.93, 20.91], [-0.0, 5.15, 20.91], [0.0, 2.04, 22.17], [-2.84, 7.99, 22.12], [-1.41, 13.12, 22.19], [1.42, 5.04, 22.18], [1.25, 6.91, 22.17], [1.58, 3.14, 22.17], [4.46, 6.95, 22.19], [-1.56, 11.22, 22.15], [-0.02, 5.06, 23.53], [2.86, 4.93, 23.45], [-2.82, 11.13, 23.53], [-0.03, 6.94, 23.68], [0.04, 1.11, 23.9], [-2.85, 9.23, 23.63], [2.92, 6.16, 24.97], [0.01, 3.93, 25.17], [-4.15, 9.07, 24.9], [-1.49, 9.0, 24.8], [-1.48, 10.88, 24.92], [4.39, 7.34, 24.92], [1.69, 2.92, 25.04], [1.32, 7.16, 24.86], [-2.7, 9.2, 26.27], [-2.61, 11.29, 26.32], [-1.92, 13.06, 26.28], [-2.0, 4.55, 6.54], [3.01, 11.06, 6.87], [2.93, 9.26, 6.75], [-2.75, 5.98, 7.74], [-0.22, 12.19, 7.79], [1.57, 8.95, 8.02], [4.17, 8.94, 8.16], [-1.49, 2.74, 8.21], [-1.32, 7.2, 8.06], [1.48, 11.03, 7.8], [-4.3, 7.17, 7.95], [2.78, 9.21, 9.36], [0.07, 8.97, 9.08], [0.06, 6.99, 9.23], [2.87, 11.1, 9.51], [-2.84, 4.9, 9.49], [0.0, 13.18, 9.46], [0.01, 10.05, 10.75], [2.85, 7.97, 10.85], [-1.41, 5.06, 10.78], [1.42, 13.11, 10.77], [-4.44, 6.92, 10.77], [1.56, 11.2, 10.8], [-1.24, 6.94, 10.79], [-1.56, 3.13, 10.86], [-0.0, 5.15, 12.06], [-2.85, 4.93, 12.06], [2.85, 11.08, 12.21], [-0.0, 7.05, 12.21], [0.0, 8.96, 12.36], [2.85, 9.18, 12.36], [-2.85, 6.05, 13.64], [-0.0, 4.03, 13.64], [1.43, 9.07, 13.64], [4.28, 9.07, 13.64], [-1.58, 2.91, 13.64], [-1.27, 7.16, 13.64], [1.58, 10.98, 13.64], [-4.43, 7.16, 13.64], [2.85, 9.18, 14.91], [-0.0, 0.9, 14.91], [0.0, 15.12, 15.06], [2.85, 11.08, 15.06], [-2.85, 4.93, 15.21], [-0.0, 5.15, 15.21], [-0.0, 2.02, 16.49], [2.85, 8.06, 16.49], [-1.43, 5.04, 16.49], [1.43, 13.1, 16.49], [-4.43, 6.95, 16.49], [1.58, 11.19, 16.49], [-1.27, 6.95, 16.49], [-1.58, 3.13, 16.49], [-0.0, 13.21, 17.76], [-2.85, 4.93, 17.76], [2.85, 11.08, 17.91], [0.0, 15.12, 17.91], [-0.0, 0.9, 18.06], [2.85, 9.18, 18.06], [-2.85, 6.05, 19.34], [-0.0, 12.09, 19.34], [1.43, 9.07, 19.34], [4.28, 9.07, 19.34], [-1.58, 2.91, 19.34], [-1.27, 7.16, 19.34], [1.58, 10.98, 19.34], [-4.43, 7.16, 19.34], [2.85, 9.18, 20.61], [0.0, 8.96, 20.61], [-0.0, 15.12, 20.76], [2.85, 11.08, 20.76], [-2.85, 4.93, 20.91], [-0.0, 13.21, 20.91], [-0.0, 10.1, 22.16], [2.85, 7.98, 22.11], [-1.43, 5.03, 22.19], [1.42, 13.12, 22.2], [-4.45, 6.95, 22.2], [1.57, 11.21, 22.16], [-1.26, 6.91, 22.19], [-1.59, 3.14, 22.18], [0.01, 13.21, 23.55], [-2.86, 4.93, 23.47], [2.81, 11.12, 23.55], [0.02, 15.1, 23.72], [-0.02, 8.96, 23.75], [2.87, 9.21, 23.62], [-2.86, 6.1, 25.06], [-0.01, 12.13, 25.22], [1.48, 8.92, 24.73], [4.21, 9.07, 24.88], [-1.67, 2.84, 25.06], [-1.35, 7.24, 24.93], [1.49, 10.84, 24.92], [-4.34, 7.31, 24.96], [2.5, 8.98, 26.24], [2.64, 10.92, 26.36], [-3.09, 4.7, 26.39], [1.37, 3.85, 38.26], [-0.85, 4.3, 36.96], [1.37, 3.85, 35.72], [-0.85, 4.3, 34.41], [1.37, 3.86, 33.12], [-0.84, 4.3, 31.83], [1.38, 3.86, 30.51], [-0.85, 4.33, 29.3], [1.24, 3.9, 27.95], [3.91, 5.65, 38.26], [1.69, 6.09, 36.96], [3.9, 5.64, 35.72], [1.68, 6.09, 34.41], [3.9, 5.65, 33.12], [1.69, 6.09, 31.82], [3.88, 5.64, 30.51], [1.69, 6.12, 29.23], [3.88, 5.55, 27.92], [-4.96, 7.44, 38.26], [4.22, 7.89, 36.96], [-4.96, 7.44, 35.72], [4.22, 7.89, 34.41], [-4.97, 7.44, 33.12], [4.22, 7.89, 31.82], [-4.97, 7.42, 30.55], [4.24, 7.87, 29.25], [-4.95, 7.4, 28.03], [-2.43, 9.23, 38.26], [1.05, 1.62, 36.96], [-2.43, 9.23, 35.72], [1.05, 1.62, 34.41], [-2.43, 9.23, 33.12], [1.05, 1.62, 31.83], [-2.41, 9.23, 30.54], [1.05, 1.59, 29.31], [-2.49, 9.11, 27.98], [0.11, 11.02, 38.26], [-2.11, 11.47, 36.96], [0.1, 11.02, 35.72], [-2.12, 11.47, 34.41], [0.1, 11.02, 33.12], [-2.11, 11.47, 31.82], [0.1, 11.01, 30.48], [-2.14, 11.42, 29.22], [0.12, 11.04, 27.89], [-3.06, 4.75, 38.26], [0.42, 13.26, 36.96], [-3.06, 4.75, 35.72], [0.42, 13.26, 34.41], [-3.07, 4.75, 33.12], [0.4, 13.25, 31.83], [-3.08, 4.75, 30.57], [0.39, 13.26, 29.28], [-3.08, 4.86, 28.06], [-0.53, 6.54, 38.26], [-2.75, 6.99, 36.96], [-0.53, 6.54, 35.72], [-2.75, 6.99, 34.41], [-0.53, 6.54, 33.12], [-2.75, 6.99, 31.85], [-0.52, 6.56, 30.52], [-2.75, 6.99, 29.32], [-0.56, 6.54, 27.98], [2.01, 8.33, 38.26], [-0.21, 8.78, 36.96], [2.0, 8.33, 35.72], [-0.22, 8.78, 34.41], [2.0, 8.34, 33.12], [-0.2, 8.79, 31.81], [2.01, 8.34, 30.5], [-0.19, 8.78, 29.2], [2.16, 8.44, 27.9], [-1.16, 2.06, 38.26], [2.32, 10.57, 36.96], [-1.16, 2.06, 35.72], [2.32, 10.57, 34.41], [-1.17, 2.06, 33.12], [2.32, 10.57, 31.82], [-1.17, 2.06, 30.51], [2.34, 10.62, 29.25], [-1.04, 2.05, 27.95]], "relaxed_positions_A": [[-2.0, 12.61, 6.54], [-2.69, 11.06, 6.87], [-2.77, 9.26, 6.75], [2.95, 5.98, 7.74], [-0.22, 4.13, 7.79], [-4.13, 8.95, 8.02], [-1.53, 8.94, 8.16], [-1.49, 10.8, 8.21], [4.38, 7.2, 8.06], [1.48, 2.97, 7.8], [1.4, 7.17, 7.95], [-2.92, 9.21, 9.36], [0.07, 0.91, 9.08], [0.06, 15.05, 9.23], [-2.83, 11.1, 9.51], [2.86, 4.9, 9.49], [0.0, 5.12, 9.46], [0.01, 1.99, 10.75], [-2.85, 7.97, 10.85], [-1.41, 13.12, 10.78], [1.42, 5.05, 10.77], [1.26, 6.92, 10.77], [1.56, 3.14, 10.8], [4.46, 6.94, 10.79], [-1.56, 11.19, 10.86], [0.0, 13.21, 12.06], [2.85, 4.93, 12.06], [-2.85, 11.08, 12.21], [0.0, 15.12, 12.21], [0.0, 0.9, 12.36], [-2.85, 9.18, 12.36], [2.85, 6.05, 13.64], [0.0, 12.09, 13.64], [-4.28, 9.07, 13.64], [-1.43, 9.07, 13.64], [-1.58, 10.98, 13.64], [4.43, 7.16, 13.64], [1.58, 2.91, 13.64], [1.27, 7.16, 13.64], [-2.85, 9.18, 14.91], [0.0, 8.96, 14.91], [0.0, 7.05, 15.06], [-2.85, 11.08, 15.06], [2.85, 4.93, 15.21], [0.0, 13.21, 15.21], [0.0, 10.08, 16.49], [-2.85, 8.06, 16.49], [-1.43, 13.1, 16.49], [1.43, 5.04, 16.49], [1.27, 6.95, 16.49], [1.58, 3.13, 16.49], [4.43, 6.95, 16.49], [-1.58, 11.19, 16.49], [0.0, 5.15, 17.76], [2.85, 4.93, 17.76], [-2.85, 11.08, 17.91], [0.0, 7.05, 17.91], [0.0, 8.96, 18.06], [-2.85, 9.18, 18.06], [2.85, 6.05, 19.34], [0.0, 4.03, 19.34], [-4.28, 9.07, 19.34], [-1.43, 9.07, 19.34], [-1.58, 10.98, 19.34], [4.43, 7.16, 19.34], [1.58, 2.91, 19.34], [1.27, 7.16, 19.34], [-2.85, 9.18, 20.61], [0.0, 0.9, 20.61], [0.0, 7.05, 20.76], [-2.85, 11.08, 20.76], [2.85, 4.93, 20.91], [0.0, 5.15, 20.91], [0.01, 2.04, 22.16], [-2.86, 8.02, 22.17], [-1.41, 13.12, 22.19], [1.42, 5.05, 22.19], [1.26, 6.93, 22.17], [1.58, 3.15, 22.18], [4.46, 6.95, 22.17], [-1.57, 11.21, 22.16], [-0.01, 5.08, 23.5], [2.86, 4.93, 23.47], [-2.83, 11.13, 23.55], [-0.02, 6.97, 23.69], [0.05, 1.09, 23.85], [-2.88, 9.24, 23.68], [2.91, 6.14, 25.02], [-0.01, 3.98, 25.16], [-4.21, 9.06, 24.98], [-1.49, 9.01, 24.82], [-1.49, 10.89, 24.93], [4.37, 7.31, 24.86], [1.69, 2.95, 25.09], [1.36, 7.2, 24.84], [-2.68, 9.22, 26.33], [-2.59, 11.25, 26.34], [-1.89, 13.03, 26.34], [-2.0, 4.55, 6.54], [3.01, 11.06, 6.87], [2.93, 9.26, 6.75], [-2.75, 5.98, 7.74], [-0.22, 12.19, 7.79], [1.57, 8.95, 8.02], [4.17, 8.94, 8.16], [-1.49, 2.74, 8.21], [-1.32, 7.2, 8.06], [1.48, 11.03, 7.8], [-4.3, 7.17, 7.95], [2.78, 9.21, 9.36], [0.07, 8.97, 9.08], [0.06, 6.99, 9.23], [2.87, 11.1, 9.51], [-2.84, 4.9, 9.49], [0.0, 13.18, 9.46], [0.01, 10.05, 10.75], [2.85, 7.97, 10.85], [-1.41, 5.06, 10.78], [1.42, 13.11, 10.77], [-4.44, 6.92, 10.77], [1.56, 11.2, 10.8], [-1.24, 6.94, 10.79], [-1.56, 3.13, 10.86], [0.0, 5.15, 12.06], [-2.85, 4.93, 12.06], [2.85, 11.08, 12.21], [0.0, 7.05, 12.21], [0.0, 8.96, 12.36], [2.85, 9.18, 12.36], [-2.85, 6.05, 13.64], [0.0, 4.03, 13.64], [1.43, 9.07, 13.64], [4.28, 9.07, 13.64], [-1.58, 2.91, 13.64], [-1.27, 7.16, 13.64], [1.58, 10.98, 13.64], [-4.43, 7.16, 13.64], [2.85, 9.18, 14.91], [0.0, 0.9, 14.91], [0.0, 15.12, 15.06], [2.85, 11.08, 15.06], [-2.85, 4.93, 15.21], [0.0, 5.15, 15.21], [0.0, 2.02, 16.49], [2.85, 8.06, 16.49], [-1.43, 5.04, 16.49], [1.43, 13.1, 16.49], [-4.43, 6.95, 16.49], [1.58, 11.19, 16.49], [-1.27, 6.95, 16.49], [-1.58, 3.13, 16.49], [0.0, 13.21, 17.76], [-2.85, 4.93, 17.76], [2.85, 11.08, 17.91], [0.0, 15.12, 17.91], [0.0, 0.9, 18.06], [2.85, 9.18, 18.06], [-2.85, 6.05, 19.34], [0.0, 12.09, 19.34], [1.43, 9.07, 19.34], [4.28, 9.07, 19.34], [-1.58, 2.91, 19.34], [-1.27, 7.16, 19.34], [1.58, 10.98, 19.34], [-4.43, 7.16, 19.34], [2.85, 9.18, 20.61], [0.0, 8.96, 20.61], [0.0, 15.12, 20.76], [2.85, 11.08, 20.76], [-2.85, 4.93, 20.91], [0.0, 13.21, 20.91], [0.0, 10.11, 22.16], [2.86, 8.01, 22.17], [-1.42, 5.04, 22.19], [1.42, 13.12, 22.2], [-4.44, 6.94, 22.17], [1.58, 11.21, 22.16], [-1.26, 6.92, 22.18], [-1.58, 3.14, 22.2], [0.01, 13.2, 23.52], [-2.85, 4.93, 23.49], [2.82, 11.12, 23.58], [0.03, 15.1, 23.69], [-0.01, 8.98, 23.76], [2.92, 9.24, 23.69], [-2.84, 6.1, 25.09], [-0.02, 12.16, 25.21], [1.48, 8.96, 24.76], [4.31, 9.06, 24.95], [-1.68, 2.85, 25.2], [-1.34, 7.25, 24.93], [1.48, 10.89, 24.89], [-4.31, 7.28, 24.89], [2.38, 9.06, 26.37], [2.55, 10.97, 26.37], [-3.23, 4.74, 26.47], [1.37, 3.78, 38.39], [-0.85, 4.23, 37.1], [1.36, 3.78, 35.85], [-0.85, 4.23, 34.55], [1.36, 3.78, 33.26], [-0.85, 4.24, 31.94], [1.35, 3.78, 30.61], [-0.89, 4.24, 29.39], [1.27, 3.66, 28.09], [3.9, 5.57, 38.39], [1.68, 6.02, 37.1], [3.9, 5.57, 35.85], [1.68, 6.02, 34.55], [3.9, 5.58, 33.26], [1.67, 6.04, 31.93], [3.88, 5.56, 30.62], [1.74, 6.08, 29.29], [3.92, 5.42, 27.99], [-4.97, 7.36, 38.39], [4.21, 7.81, 37.1], [-4.97, 7.36, 35.85], [4.21, 7.81, 34.55], [-4.97, 7.37, 33.26], [4.22, 7.82, 31.92], [-4.96, 7.33, 30.6], [4.17, 7.77, 29.31], [-4.82, 7.12, 28.0], [-2.43, 9.16, 38.39], [1.05, 1.54, 37.1], [-2.44, 9.16, 35.85], [1.05, 1.54, 34.55], [-2.44, 9.16, 33.26], [1.02, 1.54, 31.94], [-2.43, 9.19, 30.66], [1.08, 1.52, 29.44], [-2.47, 9.05, 28.04], [0.1, 10.95, 38.39], [-2.12, 11.4, 37.1], [0.1, 10.95, 35.85], [-2.12, 11.4, 34.55], [0.1, 10.95, 33.26], [-2.12, 11.39, 31.94], [0.08, 10.9, 30.59], [-2.15, 11.34, 29.28], [0.11, 10.84, 27.88], [-3.07, 4.68, 38.39], [0.41, 13.19, 37.1], [-3.07, 4.68, 35.85], [0.41, 13.19, 34.55], [-3.07, 4.68, 33.26], [0.4, 13.19, 31.94], [-3.09, 4.75, 30.69], [0.36, 13.13, 29.4], [-3.06, 4.82, 28.14], [-0.53, 6.47, 38.39], [-2.75, 6.92, 37.1], [-0.54, 6.47, 35.85], [-2.75, 6.92, 34.55], [-0.54, 6.47, 33.26], [-2.74, 6.93, 31.95], [-0.5, 6.47, 30.52], [-2.73, 6.96, 29.43], [0.14, 5.55, 27.37], [2.0, 8.26, 38.39], [-0.22, 8.71, 37.1], [2.0, 8.26, 35.85], [-0.22, 8.71, 34.55], [2.0, 8.26, 33.26], [-0.22, 8.7, 31.93], [2.0, 8.32, 30.61], [-0.21, 8.73, 29.35], [2.07, 8.54, 28.0], [-1.17, 1.99, 38.39], [2.31, 10.5, 37.1], [-1.17, 1.99, 35.85], [2.31, 10.5, 34.55], [-1.17, 1.99, 33.26], [2.32, 10.51, 31.94], [-1.19, 1.98, 30.53], [2.31, 10.63, 29.39], [-0.26, 0.89, 27.35]], "largest_force_eV_per_A": 0.048}, "notes_on_the_results": {"warnings": ["MgAl₂O₄'s bare levels, and so the dipole, are those of its partly filled plane, and may be far from a real surface's. So may the line-up, where the crystals hardly bond.", "The joined cell has rearranged, moving an atom of Si in WSi₂ by 1.6 Å, and another search could end elsewhere."]}, "run_times": ["structure search with the learned potential PET-MAD and D3 (277 atoms): 528 s on 16 vCPUs (Intel Xeon).", "r²SCAN+rVV10 potentials and edges of a bulk crystal in our DFT code (14 atoms): 4 s on 16 vCPUs (AMD EPYC).", "HSE06 band edges of a bulk crystal in our DFT code (14 atoms): 11 s on 16 vCPUs (Intel Xeon).", "r²SCAN+rVV10 relaxation of a slab in our DFT code, 4 runs (81 to 277 atoms): 60 to 2,501 s each on 16 vCPUs (AMD EPYC).", "r²SCAN+rVV10 single point of a slab in our DFT code (277 atoms): 370 s on 60 vCPUs (AMD EPYC).", "r²SCAN+rVV10 single point of a slab in our DFT code, 2 runs (81 to 196 atoms): 82 to 179 s each on 16 vCPUs (AMD EPYC)."]}